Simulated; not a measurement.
{"formula": "La2In5Ge", "space_group": "Pbam", "property": "Bader charges", "method": {"name": "r²SCAN, with Bader's analysis of the density", "program": "our DFT code", "known_error": "In our tests on over 100 crystals, our DFT code's and VASP's mean charges of an element differed by 0.01 e in the median, and by about 0.3 e at most, in perchlorates, where our DFT code's match a calculation with all the electrons."}, "notes": ["A Bader charge is not an oxidation state: in a salt it's usually smaller, and in an alloy it also counts how the atoms share the space.", "Our own script averages the atoms' charges, and gives any maximum of the density on a bond between two like atoms of a non-metal or metalloid to those atoms.", "Electrons between the atoms, as in an electride, count as an atom's unless the density has a maximum there."], "values": {"mean_charges_e": {"La": 1.27, "In": -0.33, "Ge": -0.89}, "mean_basin_volumes_Å3": {"La": 23.3, "In": 27.2, "Ge": 27.3}}, "structure": {"cell": {"a": 6.742, "b": 13.458, "c": 4.627}, "sites": [["La", "4g", 0.2188, 0.384, 0], ["In", "2b", 0, 0, 0.5], ["In", "4g", 0.2207, 0.1312, 0], ["In", "4h", 0.0309, 0.7477, 0.5], ["Ge", "2d", 0, 0.5, 0.5]], "relaxed_in": "r²SCAN", "starting_structure": "a guess, made by putting other elements into a known structure and scaling its cell"}, "ground_state": {"method": "r²SCAN", "program": "our DFT code", "energy_above_hull_meV_per_atom": 29, "magnetic_order": "none"}, "run_times": {"this_property": ["Our DFT code, r²SCAN single point with Bader charges (16 atoms, 216 k-points): 27 s on 16 vCPUs (Intel Xeon)."]}}